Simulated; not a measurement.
{"title": "Diffusion of Zn through Pd₂Si, as an interstitial", "series": ["Guests in Pd₂Si, between the sites", "Zn in silicides, between the sites"], "method": "Plane-wave PAW DFT in our DFT code, in a neutral periodic cell of the ideal crystal, of fixed size, at 0 K, with no zero-point energy or spin–orbit coupling. The learned potentials PET-MAD-S 1.6 and PET-OMat-S 1.0 proposed starting structures, and give none of the values. r²SCAN relaxed them with quicker settings: a 2×2×2 k-mesh, a smearing of 0.2 eV, coarser grids, larger cores for a host's late metals, and plane waves that fade out around 390 eV. r²SCAN's energies are single points at those structures, on a 6×6×5 mesh (interpolated from a coarser one) with that cutoff at 390 eV and a search for lower electronic and magnetic states, and are extrapolated from a smearing of 0.1 eV to none. PBEsol, RPBE and optB86b-vdW gave single points on the coarse mesh, with spin only where r²SCAN has moments and with those structures stretched to each one's own lattice, and take r²SCAN's correction for the mesh.", "search": "As the barrier was high, each potential led a search of its own. In the one that is kept, the potential found 12 forms and tried 73 paths between them. Over both, r²SCAN made 53 relaxations, screened the saddles that could matter by single points, and made 36 climbing-image elastic bands, from bent starts. No saddle's vibrations were calculated. The search lets the guest push out a host atom that stays near, but adds no other defect to the ideal crystal. This is diffusion through the perfect lattice, while in a real film grain boundaries are often much faster.", "definitions": "The migration barrier is the highest saddle of the lowest path found on which the guest can travel without end, over the defect's lowest form. The highest saddle over the guest's own element is the solution energy plus the barrier. The guest comes from hexagonal close-packed Zn. A relaxation volume is by how much the defect would swell the crystal at a fixed shape (which the bulk modulus also assumes), and directions are on the conventional cell's three axes.", "known_errors": "Interstitials' barriers in compounds haven't been checked against measurements. In tests, a final mesh 1.6 times as dense moved 9 barriers by 0.01 eV on average (0.4% of their size, and 0.03 eV at most), and 21 vacancies' formation energies by 0.03 eV on average (1.4% of their size, and 0.13 eV at most). Cells of twice the size moved 14 barriers by 0.09 eV on average (3.0% of their size, and 0.39 eV at most), and 12 vacancies' formation energies by 0.07 eV on average (2.3% of their size, and 0.29 eV at most). VASP in our DFT code's place moved 7 barriers by 0.01 eV on average (0.3% of their size, and 0.02 eV at most), and 4 vacancies' formation energies by 0.01 eV on average (0.3% of their size, and 0.02 eV at most). The search can miss a lower path or form. Of 53 routes that a test searched again, twice as hard and with other potentials, 4 ended with a saddle or a resting form over 0.1 eV lower, and 2 with one that much higher, by up to 23% of the barrier. ", "host": {"name": "Pd₂Si", "structure": "Fe₂P type", "space_group": "P-62m (189)", "r²SCAN lattice constants, Å": [6.468, 6.468, 3.505], "r²SCAN bulk modulus, GPa": 194, "supercell": "108 sites, at least 11.2 Å from their images", "formation energy, eV per atom": {"r²SCAN": -0.69, "PBEsol": -0.76, "RPBE": -0.66, "optB86b-vdW": -0.67}, "r²SCAN mean Bader charges, e": {"Pd": -0.39, "Si": 0.78}, "r²SCAN chemical potentials, in eV from the pure elements'": {"Pd-rich": {"Pd": 0.0, "Si": -2.08}, "Si-rich": {"Pd": -1.04, "Si": 0.0}}}, "values": {"migration barrier, eV": {"PBEsol": 3.52, "RPBE": 3.2, "optB86b-vdW": 3.32}, "solution energy, eV": {"r²SCAN": -0.1, "PBEsol": 0.07, "RPBE": -0.09, "optB86b-vdW": 0.02}, "highest saddle over the guest's own element, eV": {"PBEsol": 3.59, "RPBE": 3.11, "optB86b-vdW": 3.34}, "directions": "That barrier is for travel within the (0 0 1) plane or any equivalent.", "migration barrier in all three dimensions (an upper bound), eV": {"r²SCAN": 3.47, "PBEsol": 3.63, "RPBE": 3.27, "optB86b-vdW": 3.44}}, "rates": {"about": "Each is log₁₀ of a rate in s⁻¹, as ν exp(−E/kT) with that functional's energy. ν is 4.2 THz, the frequency in a sine-shaped well of the limiting hop's r²SCAN height, length and mass. That leaves out the entropy and the number of equivalent hops, which can add two or more decades, and an error of 0.1 eV is 0.75 decades at 400 °C.", "one interstitial's passages over the highest saddle": {"100 °C": {"r²SCAN": -33.0, "PBEsol": -35.0, "RPBE": -30.6, "optB86b-vdW": -32.2}, "400 °C": {"r²SCAN": -12.7, "PBEsol": -13.8, "RPBE": -11.3, "optB86b-vdW": -12.2}, "800 °C": {"r²SCAN": -3.2, "PBEsol": -3.9, "RPBE": -2.4, "optB86b-vdW": -3.0}}}, "the lowest form, in r²SCAN": {"form": "The guest lies off the sites, 1.75 Å from the nearest. Empty or shared sites: Si (1.8 Å from the guest), Si (1.8 Å from the guest). An atom of Si (2.6 Å from the guest) lies off the sites, 2.39 Å from an atom of Pd. An atom of Si (2.6 Å from the guest) lies off the sites, 2.39 Å from an atom of Pd.", "guest's nearest atoms' distances, Å": {"Pd": [2.46, 2.46, 2.47, 2.86, 2.86, 2.86, 2.86, 2.86, 2.86], "Si": [2.61, 2.61]}, "guest's Bader charge, e": 0.4, "guest's Bader volume, Å³": 11.4, "guest's moment, μB": 0.0, "relaxation volume, Å³": 15.7, "atoms around the guest (x y z from it, Å)": "Pd -0.70 2.36 0.00; Pd 2.40 -0.57 0.00; Pd -1.70 -1.79 0.00; Si 0.00 0.00 2.61; Si 0.00 0.00 -2.61; Pd -2.23 0.40 -1.74; Pd 1.47 1.73 -1.74; Pd 0.77 -2.13 -1.74; Pd -2.23 0.40 1.74; Pd 1.47 1.73 1.74; Pd 0.77 -2.13 1.74"}, "the highest saddle, in r²SCAN": {"on a hop in which": "the guest moves 3.73 Å", "guest's nearest atoms' distances, Å": {"Pd": [2.28, 2.28, 2.29, 2.52, 2.53], "Si": [2.31, 2.95, 2.96]}, "guest's Bader charge, e": 0.32, "guest's Bader volume, Å³": 10.6, "guest's moment, μB": 0.0, "relaxation volume, Å³": 25.5, "atoms around the guest (x y z from it, Å)": "Pd 0.17 -0.11 -2.27; Pd 0.17 -0.12 2.27; Pd -2.28 0.28 0.00; Si 2.31 -0.12 0.00; Pd 1.04 2.30 0.00; Pd 0.85 -2.38 0.00; Si -1.43 1.75 -1.90; Si -1.43 1.75 1.90; Si -1.29 -2.01 1.88; Si -1.29 -2.01 -1.88"}, "path": {"about": "Energies here are r²SCAN's with the quicker settings, over form A, which is the lowest with the final ones. These hops can be repeated without end, and each round advances the guest by 3.23 Å along [1 0 0] on average.", "forms": {"A": {"energy, eV": 0.0, "form": "The guest lies off the sites, 1.75 Å from the nearest. Empty or shared sites: Si (1.8 Å from the guest), Si (1.8 Å from the guest). An atom of Si (2.6 Å from the guest) lies off the sites, 2.39 Å from an atom of Pd. An atom of Si (2.6 Å from the guest) lies off the sites, 2.39 Å from an atom of Pd."}}, "hops": [{"from": "A", "to": "A", "in which": "the guest moves 3.73 Å", "top, eV": 3.35}]}, "run_times": ["r²SCAN relaxation of the perfect supercell, in our DFT code (108 atoms): 83 s on 16 vCPUs (AMD EPYC).", "r²SCAN single points at the full cutoff, on the fine mesh with a search for lower electronic states, and on the coarse mesh, in our DFT code, 4 runs (108 to 109 atoms): 27 to 30 s each on one H100.", "single points in PBEsol, RPBE, optB86b-vdW, in our DFT code, 2 runs (108 to 109 atoms): 11 to 20 s each on one H100.", "relaxations of a reference crystal or molecule in each functional, in our DFT code, 8 runs (1 to 9 atoms): 5 to 43 s each on 8 vCPUs (AMD EPYC, Intel Xeon).", "a search for forms and paths with the learned potential PET-OMat-S 1.0, which only proposes structures, 2 runs (109 atoms): 1,417 to 2,444 s each on 8 vCPUs (AMD EPYC, Intel Xeon).", "a stretch of the search for the lowest path, which is many r²SCAN relaxations and elastic bands, in our DFT code, 2 runs (109 atoms): 524 to 719 s each on one H100.", "a search for forms and paths with the learned potential PET-MAD-S 1.6, which only proposes structures (109 atoms): 2,876 s on 8 vCPUs (Intel Xeon)."]}